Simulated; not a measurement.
{"property": "how strain changes a point defect's energies", "host": "polar Hf0.5Zr0.5O2 with its cations ordered", "formula": "HfZrO4", "defect": "Al on a site of Hf paired with La on a site of Hf", "symbol": "Al_Hf–La_Hf", "method": "Plane-wave PAW DFT, in a supercell of 144 sites with one k-point away from Γ, Gaussian smearing of 0.01 eV and no symmetry, at 0 K and without vibrations, dispersion or spin–orbit coupling. Each charge starts from its own lowest site, structure and spin, which a search of many sites, rebonded shapes and random moves had found in r²SCAN and HSE06, without strain and with an older build. HSE06 relaxed the atoms to 0.005 eV/Å without strain, and to 0.01 at each strain of the series. DD-r²SCAN and r²SCAN each moved the atoms again, without strain. Each method has its own lattice and elastic constants, and its cutoff's middle is 510 eV in HSE06, 570 eV in DD-r²SCAN and 570 eV in r²SCAN. DD-r²SCAN is a dielectric-dependent global hybrid on r²SCAN, whose 20.5% of exact exchange is the inverse of r²SCAN's optical permittivity. Each relaxed cell was searched for lower electronic states. A strained one starts from the unstrained structure and magnetic order, so another form may come lower under strain. Dipoles come from the stress less the perfect supercell's, averaged over the defect's own symmetry. Charged formation energies have Kumagai and Oba's correction, with r²SCAN's static permittivity and its slope in the strain. Their dipoles take the band edge's own slope, in place of the program's estimated offset.", "known_error": "Against measurements, and as a share of their mean size, HSE06 missed the volumes of 12 dopants in Si, Ge, GaAs and diamond by 20% on average, the pressure shifts of 16 levels in Si, Ge, GaAs and InP by 19%, and the traceless dipoles of 6 defects in Si and diamond by 26%, with every clear sign right. Most of those levels' shifts are largely the band's own. No other host was checked, and so no oxide or nitride.", "definitions": "Strain and stress are positive in tension. The conventional cell's a lies along x and its b in the plane of x and y, and tensors are listed as xx, yy, zz, yz, xz and xy. The elastic dipole is minus the formation energy's slope in the strain, with the atoms' chemical potentials fixed. The relaxation volume is that energy's slope in the pressure, where 1 Å³ is 6.24 meV/GPa. It's the crystal's change of volume at a fixed number of sites. An atom's listed neighbours are only its nearest, and may leave out bonds that are over about a tenth longer. A charged defect's values depend on where its electrons go, and have the Fermi level tied to the valence band's top unless they name the conduction band. Where a strain splits either edge, dipoles and slopes take its mean, while the series takes the highest valence state and the lowest conduction one. Under biaxial strain the crystal is a film on the named plane with a free face, and under uniaxial stress a bar along the named direction with free sides, both by linear elasticity. The values hold only for the printed form and its copies under the host's symmetry. Any form on an unlike site or along an unlike bond wasn't strained, though it can lie close in energy and have slopes of the other sign.", "notes": ["By the search it can also take the charge 0, +1 and +2, at which it wasn't strained."], "host_crystal": {"space_group": "Pc", "a_b_c_Å": {"HSE06": [5.256, 5.046, 5.072], "DD-r²SCAN": [5.242, 5.034, 5.059], "r²SCAN": [5.265, 5.051, 5.078]}, "β_in_HSE06_degrees": 90.2, "volume_per_atom_Å3": {"HSE06": 11.21, "DD-r²SCAN": 11.13, "r²SCAN": 11.25}, "bulk_modulus_GPa": {"HSE06": 215, "DD-r²SCAN": 227, "r²SCAN": 214}, "elastic_constants_in_HSE06_GPa": {"C11": 370, "C12": 141, "C13": 105, "C22": 415, "C23": 132, "C25": 3, "C33": 406, "C35": 3, "C44": 95, "C46": -2, "C55": 88, "C66": 130}, "band_gap_eV": {"HSE06": 5.63, "DD-r²SCAN": 6.36, "r²SCAN": 4.47}, "gap_under_pressure_meV_per_GPa": {"HSE06": 10.9, "DD-r²SCAN": 13.5, "r²SCAN": 13.0}, "dipole_to_add_per_unit_charge_for_the_conduction_band_in_HSE06_eV": [-0.3, 3.6, 4.3, 0.0, 0.6, 0.0]}, "states": [{"charge": -2, "net_spin_μB": 0, "structure_in_HSE06": {"point_group_within_0.1_Å": "1", "in_words": "One Al has 4 O at 1.83 to 1.91 Å and 1 O at 2.15 Å, and lies 0.38 Å from a site of Hf, which in the perfect crystal has 7 neighbours at a mean 2.15 Å. One La has 7 O at 2.31 to 2.50 Å and 1 O at 2.96 Å, and lies 0.22 Å from a site of Hf, which in the perfect crystal has 7 neighbours at a mean 2.15 Å. The host's other largest moves are O by 0.50 Å, O by 0.49 Å and O by 0.30 Å.", "nearest_atoms_Å": ["Al -1.25 -1.15 0.14", "La 1.25 1.15 -0.14", "O -0.65 -0.27 1.63", "O 0.22 -0.77 -0.91", "O -2.11 0.26 -0.75", "O -2.56 -2.23 1.01", "O -0.05 -2.69 1.05", "O -0.11 2.44 1.21", "O 3.26 0.23 -0.93", "O 1.97 0.27 1.94", "O -0.31 2.43 -1.48", "O 2.53 2.77 -1.47", "O 2.68 2.71 1.19", "O 0.03 -3.13 -1.62"]}, "Bader_charges_and_volumes_in_HSE06": "Al +2.58 e and 3.7 Å³; La +2.18 e and 16.2 Å³; the perfect host's Hf +2.78 e and 9.7 Å³; the perfect host's O -1.38 e and 11.9 Å³; the perfect host's Zr +2.74 e and 9.8 Å³", "elastic_dipole_eV": {"HSE06": [8.2, 17.3, 16.4, 6.9, 3.6, -3.9], "DD-r²SCAN": [8.7, 17.9, 16.9, 6.8, 3.5, -4.2], "r²SCAN": [8.2, 17.0, 16.4, 6.4, 3.2, -4.0]}, "relaxation_volume_Å3": {"HSE06": 10.0, "DD-r²SCAN": 10.0, "r²SCAN": 10.2}, "relaxation_volume_with_the_Fermi_level_at_the_conduction_band_Å3": {"HSE06": 6.5, "DD-r²SCAN": 5.7, "r²SCAN": 6.0}, "slopes_of_the_formation_energy": {"meV_per_%_of_biaxial_strain": {"(0 0 1)": {"HSE06": -159, "DD-r²SCAN": -164, "r²SCAN": -154}}, "meV_per_%_of_strain_under_uniaxial_stress": {"[1 0 0]": {"HSE06": -5, "DD-r²SCAN": -4, "r²SCAN": -4}}}}], "agreement_of_the_methods": "Each of the defect's volumes and slopes has 3 methods. Of the 3 that aren't close to zero, they agree on every sign, and their range is a median 6% of the largest size.", "series_in_HSE06": {"hydrostatic_pressure": {"volume_change_%": [-1.5, 0.0, 1.5], "pressure_GPa": [3.38, 0.0, -3.06], "band_gap_eV": [5.668, 5.627, 5.598], "charge_-2": {"change_in_formation_energy_meV": [200, 0, -203], "mean_distance_from_Al_to_its_4_nearest_O_Å": [1.862, 1.866, 1.869], "mean_distance_from_La_to_its_7_nearest_O_Å": [2.38, 2.389, 2.399]}}, "biaxial_strain_on_(0 0 1)": {"strain_%": [-2.0, -1.0, 0.0, 1.0, 2.0], "stress_GPa": [-10.21, -4.89, 0.0, 4.36, 8.01], "volume_change_per_unit_strain": 1.42, "band_gap_eV": [5.648, 5.638, 5.627, 5.625, 5.643], "rise_of_the_valence_top_beyond_its_mean_slope_meV": [0, -1, 0, -4, -19], "charge_-2": {"change_in_formation_energy_meV": [236, 143, 0, -170, -351], "mean_distance_from_Al_to_its_4_nearest_O_Å": [1.863, 1.864, 1.866, 1.864, 1.858], "mean_distance_from_La_to_its_7_nearest_O_Å": [2.375, 2.381, 2.389, 2.398, 2.409]}}, "uniaxial_stress_along_[1 0 0]": {"strain_%": [-1.0, 0.0, 1.0], "stress_GPa": [-3.24, 0.0, 2.98], "volume_change_per_unit_strain": 0.55, "band_gap_eV": [5.607, 5.627, 5.648], "charge_-2": {"change_in_formation_energy_meV": [-1, 0, -12], "mean_distance_from_Al_to_its_4_nearest_O_Å": [1.865, 1.866, 1.867], "mean_distance_from_La_to_its_7_nearest_O_Å": [2.387, 2.389, 2.391]}}}, "run_times": ["HSE06 relaxation and search for lower states of the perfect supercell, in the DFT code (144 atoms): 38 s on one H100.", "HSE06 relaxation and search for lower states, in the DFT code (144 atoms): 39 s on one H100.", "HSE06 relaxations and searches for lower states under strain of the perfect supercell, in the DFT code, 2 runs (144 atoms): 71 to 140 s each on one H200.", "HSE06 relaxations and searches for lower states under strain of the perfect supercell, in the DFT code (144 atoms): 72 s on one H100.", "HSE06 relaxations and searches for lower states under strain, in the DFT code (144 atoms): 274 s on one H100.", "DD-r²SCAN relaxation and search for lower states of the perfect supercell, in the DFT code (144 atoms): 51 s on one H100.", "DD-r²SCAN relaxation and search for lower states, in the DFT code (144 atoms): 51 s on one H100.", "r²SCAN relaxation and search for lower states of the perfect supercell, in the DFT code (144 atoms): 185 s on 8 vCPUs (AMD EPYC).", "r²SCAN relaxation and search for lower states, in the DFT code (144 atoms): 387 s on 8 vCPUs (AMD EPYC 9755)."]}